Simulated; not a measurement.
{"what": "One Ar atom of 25 eV hits α-cristobalite SiO₂(101) with 4.9 Cl per nm², along the normal, as an ion from a plasma would", "aimed_at": "point 1 of an evenly scattered sequence", "series": "Other records change one of the energy, the projectile, the angle, the aim and the surface.", "method": "Born–Oppenheimer dynamics on r²SCAN forces from plane-wave PAW DFT in VASP, at a cutoff of 400 eV, with the PAW files O_GW_new, Si_GW, H_GW, Cl_h and Ar_GW, the Γ point, Gaussian smearing of 0.08 eV and no dipole correction. Our script moved the atoms by velocity Verlet, with a varying time step. The slab was relaxed in r²SCAN, to forces of 0.03 eV/Å, and starts at rest, with no thermal or zero-point motion. The Ar arrives as a neutral atom with 25 eV far from the surface, and stands for an ion that has been neutralised on its way in. The atoms at the slab's back are on weak springs, with friction and a mass of at least 16 daltons, so that they take up the shock as a deep solid would. Atoms over 5.1 Å to the side of the first contact have a weaker friction, which takes up what would have spread sideways, unless the projectile has touched them or they're off their sites. Spin-polarised states are tried as atoms come loose. They're also tried every 70 steps while a bond is broken. If a trial's state is lower, and the atom or group that gains the moment is loose, that gets the difference back as motion, having been pulled back by too high a state. Otherwise the difference is lost. Whatever comes clear of the slab is taken out of the cell, and its energy is corrected for the rest of its way by calculating it and the slab apart. The run ends 60 fs after the last atom had 1 eV or was on its way out, or at a limit of time or steps. It goes on for up to 510 fs after the hardest collision while a halogen, or a projectile heavier than He, is driven in and most of the energy is potential, since it may then rebound. If a bond has changed, an atom other than H is over 2 Å from its place, or the slab has gained or lost an atom, it's then relaxed with its back held, which is a sudden quench.", "surface": "The slab was cut from the bulk crystal, with two sheets of tetrahedra. Its lowest layers are held at the bulk's places, and their cut bonds are capped with H. Its top was annealed with the learned potential PET-MAD-S 1.6, and r²SCAN+rVV10 then chose among several forms. For this impact it was thickened by 4.1 Å of its crystal. The cell is Si₄₈Cl₈O₈₈H₈, over 163 Å², and 12.8 Å thick. Here only 40 atoms count as its back, and the rest are free.", "known_errors": "This is one trajectory, and no yield or mean. The first collision changes smoothly with the aim and the energy, but what leaves and what damage stays can change wholly with a shift of a few tenths of an Å, as a real surface's vibrations would bring. The surface is undamaged, where one under a plasma is soon disordered. The electrons stay in their ground state, so an ion's neutralisation energy and any heating of the electrons are left out. Along the part of its path that lies no more than 1 Å outside the slab, Lindhard and Scharff's formula puts the projectile's loss to them at 1.6 eV (7% of its energy), which is only a rough guide for so slow an atom, and ignores the slab's gap, which should lessen it. The usual cells' sizes and frictions were tested with the learned potential NEP89 and a ZBL repulsion, on 780 impacts of Ar at 25 to 75 eV on 13 surfaces, against cells of about 800 to 1,500 atoms, which for the amorphous ones were wider but no deeper. The projectile's fate was the same in 97%, and the energy that it kept differed by a mean 0.4% of the impact's. Where either cell lost an atom off its top, both lost as many in about 70%. The counts of broken bonds differed by 28% of their mean. This sort of impact hasn't been checked against measurements.", "depths": "Depths count down from the host's top, which is the highest atom of its own elements in the slab at rest, outside any loose molecule, and are negative above that. Bonds are judged by distance.", "first_atoms_near_the_line_of_flight_in_r²SCAN": [{"atom": "Cl", "depth_Å": -1.48, "off_the_line_by_Å": 1.52, "bonded_to": "1 Si", "its_shortest_bond_Å": 2.02, "Bader_charge_e": -0.76}, {"atom": "Si", "depth_Å": 0.47, "off_the_line_by_Å": 1.48, "bonded_to": "1 Cl and 3 O", "its_shortest_bond_Å": 1.61, "Bader_charge_e": 3.16}, {"atom": "O", "depth_Å": 0.64, "off_the_line_by_Å": 1.67, "bonded_to": "2 Si", "its_shortest_bond_Å": 1.61, "Bader_charge_e": -1.61}, {"atom": "O", "depth_Å": 1.39, "off_the_line_by_Å": 1.24, "bonded_to": "2 Si", "its_shortest_bond_Å": 1.61, "Bader_charge_e": -1.61}], "outcome_in_r²SCAN": "The Ar is still trapped at the end, and once relaxed lies 2.2 Å beneath the host's top, 2.64 Å from the nearest O. Nothing leaves within 237 fs. Once relaxed, the slab's remaining atoms are within 0.7 Å of their places, and no bond between them is broken or new.", "the_trajectory_in_r²SCAN": {"fs": 237, "steps": 106, "the_projectile's_greatest_depth_Å": 2.97, "its_closest_approaches_Å": {"Cl": 1.95, "O": 2.07, "Si": 2.22}, "greatest_kinetic_energy_of_one_of_the_slab's_atoms_eV": {"Si": {"in_the_trajectory": 1.45, "from_a_head-on_collision_of_two_free_atoms": 24.24}, "O": {"in_the_trajectory": 2.2, "from_a_head-on_collision_of_two_free_atoms": 20.42}, "Cl": {"in_the_trajectory": 6.13, "from_a_head-on_collision_of_two_free_atoms": 24.91}}, "where_the_energy_is_at_the_end_eV": {"the_motion_of_all_that_left": 0.0, "the_motion_of_all_that_stayed": 9.13, "potential_energy": 10.47, "taken_up_by_friction": 5.45, "lost_by_the_total's_error": -0.05}, "some_steps": {"columns": ["fs", "the projectile's depth, Å", "its kinetic energy, eV", "its nearest atom, Å", "the slab's kinetic energy, eV", "the potential energy, eV"], "rows": [[1.2, -4.85, 25.01, "Cl 3.70", 0.0, -0.01], [7.1, -4.2, 24.91, "Cl 3.12", 0.0, 0.07], [13.0, -3.56, 24.19, "Cl 2.58", 0.01, 0.78], [19.0, -2.92, 21.24, "Cl 2.14", 0.18, 3.54], [25.3, -2.33, 16.11, "Cl 1.95", 1.84, 7.01], [26.7, -2.21, 15.32, "Cl 1.96", 2.53, 7.12], [34.0, -1.64, 13.74, "Cl 2.30", 6.33, 4.83], [42.0, -1.06, 13.3, "O 2.39", 8.19, 3.36], [58.5, 0.06, 9.59, "O 2.17", 7.21, 7.96], [83.8, 1.29, 4.22, "O 2.19", 7.5, 12.99], [115.4, 2.58, 2.01, "O 2.16", 7.28, 15.15], [198.5, 2.62, 0.36, "O 2.58", 9.08, 12.04]]}}, "the_hardest_collision": {"about": "The step with the greatest force on the projectile, before anything had left. Its potential energy counts from the slab at rest and the projectile far away, and is a single point in each method on r²SCAN's structures.", "fs": 25.3, "depth_Å": -2.33, "nearest_atom": "Cl", "distance_Å": 1.95, "r²SCAN_force_eV_per_Å": 14.7, "the_projectile's_kinetic_energy_eV": 16.11, "potential_energy_eV": {"r²SCAN": 7.01, "r²SCAN+rVV10": 6.89, "PBEsol": 6.42, "RPBE": 7.31}, "the_methods'_spread": "0.89 eV, which is 4% of the impact's energy"}, "afterwards": {"about": "The slab was relaxed in r²SCAN to forces of 0.05 eV/Å, which can leave a few tenths of an eV of strain. The lasting energy is that of this slab over the untouched slab's and the free projectile's. The other methods' are single points on r²SCAN's structures.", "lasting_energy_eV (negative is downhill)": {"r²SCAN": 1.78, "r²SCAN+rVV10": 1.58, "PBEsol": 1.71, "RPBE": 2.59}, "methods_on_its_sign": "they agree", "the_projectile's_place": "1.13 -0.65 -2.16"}, "starting_structure": {"about": "36 atoms at and beneath the first contact, relaxed in r²SCAN. All places are in Cartesian Å, with x and y from the aim, and z from the host's top. The line of flight crosses x = y = 0 at z = 3.87.", "cell": [[12.857, 0.0, 0.0], [-2.052, 12.692, 0.0], [0.0, 0.0, 26.8]], "r²SCAN_gap_on_these_k-points_eV": 6.58, "atoms": ["Cl 2.25 0.82 1.88", "Cl -1.48 3.99 1.88", "Cl -1.50 0.23 1.48", "Cl 2.23 -2.95 1.48", "Si 2.45 1.51 0.00", "Si -1.28 4.69 0.00", "O -1.66 -3.87 -0.03", "O 3.74 2.48 -0.03", "O -5.39 -0.70 -0.03", "O 1.13 2.35 -0.42", "O 4.86 -0.83 -0.42", "Si -1.45 -0.31 -0.47", "Si 2.28 -3.48 -0.47", "O -0.49 -1.60 -0.64", "O -4.21 1.58 -0.64", "O -2.93 -0.69 -0.99", "O 0.80 -3.86 -0.99", "Si -0.66 -3.15 -1.06", "Si -4.38 0.02 -1.06", "O 2.61 0.31 -1.07", "O -1.12 3.48 -1.07", "O -0.87 0.88 -1.39", "O 2.86 -2.29 -1.39", "Si -0.10 2.29 -1.47", "Si 3.63 -0.88 -1.47", "O -1.27 -3.30 -2.55", "O 0.43 2.50 -2.98", "O 4.16 -0.67 -2.98", "O 0.16 -1.68 -4.00", "O -3.57 1.49 -4.00", "Si -1.11 -2.68 -4.04", "O -2.44 -1.86 -4.45", "Si 0.38 1.93 -4.50", "O 1.31 0.61 -4.62", "O -1.12 1.54 -4.96", "Si 1.15 -0.94 -5.04"]}, "run_times": ["r²SCAN relaxation in VASP (152 atoms): 2,235 s on 32 vCPUs (Intel Xeon).", "single points of a free atom or molecule in VASP, in several spin states (r²SCAN) (1 atoms): 32 s on 16 vCPUs (AMD EPYC).", "a leg of a r²SCAN trajectory in VASP, 2 runs (153 atoms): 828 to 7,260 s each on 32 vCPUs (AMD EPYC).", "single points in VASP (r²SCAN, r²SCAN+rVV10, PBEsol, RPBE), 3 runs (152 to 153 atoms): 259 to 455 s each on 32 vCPUs (AMD EPYC).", "single points of a free atom or molecule in VASP, in several spin states (r²SCAN, r²SCAN+rVV10, PBEsol, RPBE) (1 atoms): 54 s on 16 vCPUs (AMD EPYC).", "r²SCAN relaxation in VASP, after an impact (153 atoms): 2,346 s on 32 vCPUs (AMD EPYC).", "r²SCAN single point in VASP, with Bader's charges by critic2 (152 atoms): 254 s on 32 vCPUs (AMD EPYC)."]}